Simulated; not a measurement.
{"reaction": "Pt(MeCp)(CH3)3 + HI → Pt(CH3)3I + MeCpH", "what": "Protolysis in the gas: the I of HI takes the place of MeCp on Pt, and that leaves with its H.", "abbreviations": {"MeCpH": "1-methylcyclopentadiene, C6H8", "MeCp": "methylcyclopentadienyl, C6H7"}, "about": "One reaction of two uncharged molecules in the gas. The first is a precursor for atomic layer or chemical vapour deposition, a fragment of one or the product of its earlier exchanges, and the other a co-reactant, etchant, by-product or radical that it may meet. Such reactions run where doses overlap, and are only analogues of those on a surface. The reaction was listed by rule, so the same pair may react faster in another way, and its molecules may never have been made. Each is taken as a monomer, though some, such as BH3 and many of Al's, dimerise. Formulas show which atoms are joined, and no multiple bonds.", "method": {"program": "PySCF 2.15.1, in Gaussian basis sets with density fitting. Elements beyond Kr have scalar-relativistic core potentials, and lighter ones no relativity.", "search": "The learned potential OrbMol-v2 searched each molecule's shapes, conformers and spins. It sought the path from random guesses with the bonds half made, and by drawing the free molecules together, and followed each saddle down on both sides. Isomers of one complex are taken to interconvert freely.", "structures": "The lowest few forms of each molecule and the lowest path's saddles were relaxed in ωB97X-D3(BJ), in def2-TZVP with def2-SVP on C and H. So were that path's intermediates, and the reactants' complex and the deepest one where the potential binds them by over 34 kJ/mol, in one whole spin. That functional also gave the harmonic vibrations (by finite differences), the dipoles, the Mayer bond orders and the Hirshfeld charges, whose free atoms are spherical, spin-restricted Hartree–Fock ones.", "energies": "Single points on those structures in def2-TZVPD, with no counterpoise correction. ωB97M-V is the main method, and each molecule has the spin that is lowest in it. Open shells are unrestricted, and so is a singlet saddle, pair's complex or molecule with a partly filled d shell, where ωB97X-D3(BJ) finds that lower. Those states were tested for stability only in that functional, from which the others start. The d⁰ molecules of Cr, Ru and Os were tested too, unless a doubt says otherwise, but are taken as open shells only where all four functionals prefer that by 8 kJ/mol or more, since exact exchange favours it. Other singlet molecules are restricted and untested. r²SCAN has no exact exchange, and usually puts barriers too low. Spin–orbit coupling is left out, but for the levels of free O, OH and halogen atoms, which are from separate first-order PBE0 runs in our DFT code.", "thermal_terms": "Ideal gases at 1 bar, of rigid rotors with unscaled harmonic vibrations, each in one conformer. The entropy of modes under about 100 cm⁻¹ is damped by Grimme's formula. All the methods share these terms.", "rates": "Transition-state theory from the free reactants over each saddle, with Eckart's tunnelling. That is in series with their meeting, as hard spheres 5 Å across, and with the products' parting, by detailed balance with such a meeting (or for a single product, with its falling apart at kT/h). They're forward rates, in the limit of high pressure, with any complex in a steady state. An error of 10 kJ/mol changes one eightfold at 300 °C. The shared entropies' error can be tenfold too, and isn't in the spread."}, "known_errors": ["Against measurements on small molecules, ωB97M-V missed three of our five marks. Its reaction enthalpies are off by 7 kJ/mol on average (8%) in 27 cases with no transition metal, which passed, and by 20 (24%) in 14 with one, which missed. Its 16 rates of abstraction are off threefold on average, which passed. Its 12 other rates are off twentyfold, and their changes between like cases by 106%, which missed. The worst are its only two of transition metals: Ti(NMe2)4 with NH3 is ten million times too slow, for no known reason, and Fe(CO)4 with H2, which changes spin, 20,000 times too fast. Its 20 activation energies are off by 7 kJ/mol (42%), which missed. In that order CCSD(T), which lacks that Ti case, is off by 6%, 16%, elevenfold, eightfold and 21%. Four more cases have no calculated rate. Nearly all the rates are of silanes and germanes, and none is of Mo, W, Ru, Rh or Ir, nor of an exchange between centres, a silylation, an addition to an oxo or a transfer of O.", "In 47 random cases with a rate, most of them small, a separate search from other random starts gave one over ten times higher in 1 (2%), by 300,000 times, and over ten times lower in 2.", "DFT refines only the potential's lowest saddle for a stage, unless that fails. "], "molecules": {"Pt(MeCp)(CH3)3": {"spin": "singlet", "reacting_bonds": ["Pt–C 2.31 Å, order 0.29; summed over that group's 5 donor atoms, 1.36"], "charges_e": ["Pt +0.49"], "dipole_D": 1.75, "symmetry_number": 1}, "HI": {"spin": "singlet", "reacting_bonds": ["H–I 1.61 Å, order 0.99"], "dipole_D": 0.51, "symmetry_number": 1}, "Pt(CH3)3I": {"spin": "singlet", "reacting_bonds": ["Pt–I 2.60 Å, order 0.80"], "charges_e": ["Pt +0.46"], "dipole_D": 4.54, "symmetry_number": 1}, "MeCpH": {"spin": "singlet", "reacting_bonds": ["H–C 1.11 Å, order 0.92"], "dipole_D": 0.74, "symmetry_number": 1}}, "reaction_enthalpy_at_298_K_kJ_mol": {"ωB97M-V": 20.5, "PW6B95-D3(BJ)": 12.1, "PBE0-D3(BJ)": 7.5, "r²SCAN-D4": 2.9, "range": "17.6 kJ/mol, 164% of their mean size", "signs": "agree"}, "of_which_zero_point_kJ_mol": 10.4, "reaction_entropy_at_298_K_J_mol_K": 49.1, "ωB97M-V_reaction_free_energy_at_1_bar_kJ_mol": {"100 °C": 2.1, "200 °C": -2.7, "300 °C": -7.3, "400 °C": -11.7}, "paths": [{"whole_spin": "singlet", "tries": 128, "path": "The lowest found. A lower one may exist.", "stages": [{"saddle_between": "the reactants' complex and the products' complex, by descents on the potential, whose saddle is like this one", "imaginary_mode_cm-1": "817i", "enthalpy_over_the_free_reactants_at_298_K_kJ_mol": {"ωB97M-V": 67.7, "PW6B95-D3(BJ)": 53.9, "PBE0-D3(BJ)": 40.0, "r²SCAN-D4": 32.7, "range": "35.0 kJ/mol, 72% of their mean size", "signs": "agree"}, "of_which_zero_point_kJ_mol": 2.7, "entropy_at_298_K_J_mol_K": -151.3, "parting": ["Pt–C 2.36 Å, order 0.24; summed over that group's 5 donor atoms, 1.11", "H–I 2.05 Å, order 0.52"], "forming": ["Pt–I 4.00 Å, order 0.05", "H–C 1.33 Å, order 0.44"], "charge_on_the_first_reactants_atoms_e": 0.4, "structure_Å": "Pt 0.00 0.00 0.00; C 0.18 -0.49 -1.96; H 0.28 -1.59 -2.05; H -0.75 -0.15 -2.44; H 1.04 -0.01 -2.45; C 1.98 -0.43 0.15; H 2.09 -1.52 0.16; H 2.35 0.00 1.09; H 2.55 -0.01 -0.68; C 0.58 1.87 -0.53; H 0.86 2.41 0.39; H -0.30 2.34 -1.00; H 1.43 1.88 -1.23; C -1.80 2.02 2.14; H -2.73 2.08 2.74; H -1.95 2.63 1.24; H -0.98 2.44 2.74; C -1.54 0.59 1.77; C -0.57 -0.27 2.28; H 0.15 -0.02 3.06; C -0.70 -1.56 1.62; H -0.08 -2.44 1.82; C -1.72 -1.48 0.69; H -2.07 -2.29 0.04; C -2.30 -0.12 0.72; H -3.39 0.00 0.67; I -3.03 1.81 -1.87; H -2.27 0.58 -0.41"}], "lowest_complexes_found": [{"what": "the products' complex", "enthalpy_over_the_free_reactants_at_298_K_kJ_mol": {"ωB97M-V": -53.4, "PW6B95-D3(BJ)": -53.5, "PBE0-D3(BJ)": -61.9, "r²SCAN-D4": -64.8, "range": "11.4 kJ/mol, 20% of their mean size", "signs": "agree"}, "entropy_at_298_K_J_mol_K": -148.7, "parting": ["Pt–C 2.49 Å, order 0.25; summed over that group's 5 donor atoms, 0.48", "H–I 5.35 Å, order 0.00"], "forming": ["Pt–I 2.67 Å, order 0.70", "H–C 1.10 Å, order 0.92"], "other_bonds_between_the_two": ["C–I 4.69 Å, order 0.13"], "charge_on_the_first_reactants_atoms_e": 0.31}]}], "rates": {"°C": [100, 200, 300, 400], "log10_rate_constant_cm3_per_molecule_and_s": {"ωB97M-V": [-23.6, -21.5, -20.1, -19.1], "PW6B95-D3(BJ)": [-21.7, -20.0, -18.9, -18.0], "PBE0-D3(BJ)": [-19.7, -18.5, -17.6, -17.0], "r²SCAN-D4": [-18.7, -17.7, -16.9, -16.4], "range": [4.9, 3.8, 3.2, 2.7]}, "ωB97M-V_log10_chance_per_collision": [-14.0, -11.9, -10.6, -9.6], "ωB97M-V_limited_at_300_°C_by": "a saddle", "ωB97M-V_tunnelling_factor_at_the_highest_saddle": [1.6, 1.3, 1.2, 1.1]}, "run_times": ["search over shapes, conformers and spins, with the learned potential OrbMol-v2 (26 atoms): 144 s on 16 vCPUs (AMD EPYC).", "ωB97X-D3(BJ) relaxations and vibrations, and single points in four functionals, in PySCF, 2 runs (14 to 26 atoms): 759 to 2,424 s each on 8 vCPUs (Intel Xeon).", "search over shapes, conformers and spins, with the learned potential OrbMol-v2, 3 runs (2 to 14 atoms): 7 to 42 s each on 4 vCPUs (AMD EPYC, Intel Xeon).", "ωB97X-D3(BJ) relaxations and vibrations, and single points in four functionals, in PySCF, 2 runs (2 to 14 atoms): 11 to 354 s each on 4 vCPUs (AMD EPYC).", "search for a reaction's path, with the learned potential OrbMol-v2, 2 runs (28 atoms): 1,250 to 1,355 s each on 16 vCPUs (AMD EPYC).", "ωB97X-D3(BJ) saddle search and vibrations, and single points in four functionals, in PySCF (28 atoms): 1,853 s on 16 vCPUs (AMD EPYC).", "ωB97X-D3(BJ) relaxation of a complex, its vibrations, and single points in four functionals, in PySCF (28 atoms): 2,521 s on 16 vCPUs (AMD EPYC)."]}